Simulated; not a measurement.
{"formula": "Bi2ReO6", "space_group": "Aea2", "property": "orbital make-up of the electronic states", "method": {"name": "r²SCAN, with Löwdin's projections of the states", "program": "our DFT code", "known_error": "In our tests on 61 crystals, our DFT code and VASP agreed within 0.05 eV on a centre and 1 point on a share nine times in ten, but another choice of orbitals often changes a share by 10 to 60% of itself, and typically moves a centre by 0.1 eV, or by 0.3 for an early metal's d and 0.7 for a metal's p."}, "notes": ["Our DFT code projects the states on free atoms' orbitals, made orthogonal by Löwdin's method, and our own script averages over energy, so counts and shares are approximate.", "A shell's centre is the mean energy of the middle 80% of its filled states, over all its element's atoms, and its marks are the means around their 10% and 90% points. Its count includes its share of the bonds, so a formally empty shell has one too.", "What a shell has below the lowest energy that is counted, as in the 2s bands of N, O and F, is left out, so its count can be short.", "Energies are from the Fermi level, and states are counted down to −12 eV, or −17 for Bi 6s. A shell may have gaps between its marks, so its centre is a mean and needn't be a level. Weight in a distant band can pull a mark far out, and the centre too.", "Densities of states are of both spins, and are converged to about 5%, except beside narrow peaks and in dips. Those at the Fermi level are averaged over about 0.1 eV, so beside a steep edge they take in its tail.", "The rest of the states lies in shells that aren't named, such as most elements' outer s, or in no orbital, as between the atoms. Most metals' empty p shells aren't projected on, so their neighbours' counts and shares take in part of that weight.", "These states are calculated without spin–orbit coupling, which would split Bi 6p and Re 5d.", "The remaining notes are on the crystal's structure and ground state.", "Without a U, r²SCAN can turn an insulating oxide or halide with moments into a metal.", "r²SCAN can give a metal moments that are too large, or that the real one lacks, and can choose the wrong order."], "caution": "The crystal's structure or ground state is in some doubt; see the notes after the results.", "structure": {"cell": {"a": 5.347, "b": 16.715, "c": 5.353}, "sites": [["Bi", "8b", 0.0191, 0.1722, 0], ["Re", "4a", 0, 0, 0.4593], ["O", "8b", 0.0636, 0.1105, 0.434], ["O", "8b", 0.2406, 0.2492, 0.7299], ["O", "8b", 0.2471, 0.4851, 0.2025]], "relaxed_in": "r²SCAN", "starting_structure": "a guess, made by putting other elements into another crystal's structure, and relaxing or resizing it with learned potentials"}, "values": {"filled_shells": {"Bi 6s": {"electrons_per_atom": 1.8, "centre_eV": -9.99, "lower_mark_eV": -11.8, "upper_mark_eV": -3.0}, "Bi 6p": {"electrons_per_atom": 1.3, "centre_eV": -5.33, "lower_mark_eV": -7.4, "upper_mark_eV": -3.0}, "Re 5d": {"electrons_per_atom": 4.1, "centre_eV": -6.18, "lower_mark_eV": -8.9, "upper_mark_eV": -1.1}, "O 2p": {"electrons_per_atom": 4.9, "centre_eV": -4.7, "lower_mark_eV": -8.0, "upper_mark_eV": -2.6}}, "states_at_the_fermi_level_per_eV_per_atom": 0.29, "mean_states_per_eV_per_atom_in_ranges_from_the_fermi_level": {"−1.5 to 0 eV": 0.068, "−0.3 to 0 eV": 0.22, "0 to 0.3 eV": 0.17, "0 to 1.5 eV": 0.31}, "shares_at_the_fermi_level_percent": {"Re 5d": 54, "O 2p": 39, "Bi 6p": 4, "the rest": 2}, "states_at_the_fermi_level_per_eV_per_atom_of_its_element": {"Bi 6s": 0.004, "Bi 6p": 0.046, "Re 5d": 1.4, "O 2p": 0.17}}, "ground_state": {"method": "r²SCAN", "program": "our DFT code", "energy_above_hull_meV_per_atom": 12, "magnetic_order": "ferromagnetic", "kind_of_order_is_decided_in_this_method": false}, "notes_on_the_results": {"notes": ["Within 1.5 eV of the Fermi level the density of states, per eV and atom and averaged over about 0.1 eV, is highest (0.46) at +0.45 eV. It stays above half of that from +0.28 to +1.43 eV. Within 1.5 eV of the Fermi level it is lowest (0.021) at the lower end of that range.", "The remaining notes are on the crystal's structure and ground state.", "The magnetic order is undecided, since the lowest states are too close to rank with confidence."]}, "run_times": {"this_property": ["Our DFT code, r²SCAN single point with density of states (18 atoms, 7×7×7 k-mesh, 2,028-point k-mesh for the density of states, spin-polarised): 4.4 min on 16 vCPUs (Intel Xeon)."]}}